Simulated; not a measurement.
{"material": "P6₃/mmc La(0001) on R-3 MgPdF₆(0001)", "family": "metals on semiconductors and insulators", "design": {"substrate": "MgPdF6", "film": "La", "fit": 1}, "method": "Our DFT code. r²SCAN+rVV10 with PAW at 480 eV and a dipole correction, on two stoichiometric slabs that meet at one interface, in vacuum. A metal's slab is about 12 Å thick, and another's about 18 to 22 Å, or less in the densest crystals. The learned potential PET-MAD, with D3, thins the strained film, relaxes each slab's far face, and searches the placings of a few stored endings. It moves a magnetic metal, and some other magnets, only as a whole, and those thin as a usual metal does. For up to three pairs of endings, DFT then relaxes up to 6 Å on each side of the interface, with the rest of the film rigid, and the same atoms of each slab alone. The values are those of the pair with the highest work of separation less the cost of its two cuts, which is the potential's less what the bare slabs gain in DFT. Band edges are the unstrained bulk crystals' in HSE06, plus spin–orbit shifts from r²SCAN in VASP where an element is as heavy as Cu (in a magnet, only with Se, Br, Te or I). They are lined up by the atoms' potentials in each slab's middle, and followed to the interface along any field there. Where a metal's carriers enter r²SCAN's own bands, they are read just behind the relaxed atoms. The crystals were relaxed once beforehand in VASP's r²SCAN+rVV10, and PET-MAD ranked their faces.", "check_against_measurements": {"summary": "The barriers were compared with published measurements on 249 pairs, whatever face was measured and with a pair's two barriers related by its measured gap, and were 0.45 eV off for electrons and 0.53 for holes (root mean square), with the largest misses on wide gaps. Their differences between two substrates under one metal beat predicting none, though for electrons only narrowly without the gaps of over 5 eV, but those between two metals on one substrate didn't: they were 0.44 eV off against 0.38, though 70% of those measured at 0.2 eV or more had the right sign. The works were compared with those of 62 pairs, mostly from liquid drops on ceramics or glass and then raised by 28% (the median by which the solid metals' calculated surface energies exceed their liquids' measured surface tensions), and were 0.76 J/m² too high on average, most of all on nitrides, SiC and diamond, and their differences were worse than predicting none (1.04 against 0.54 J/m²). The dipole is unchecked. Where two metals' barriers were calculated to differ by 0.65 eV or more, the measured difference was typically a third of that, so a ranking of metals is the calculation's, and may not hold in real contacts. The 25 electron barriers that were calculated at 0.6 eV or less, with 1.5 eV or more for holes, were 0.5 eV too low on average. About a fifth of the library was added after this comparison: most of its magnets, ordered alloys and semimetals, every crystal of over 24 atoms, and those with Pr, Nd or a noble gas. Eleven electron barriers with those metals, seven of them Cr's, were then 0.77 eV off, or 0.43 without Cr on BN, which was 2.2 eV too low. Three more were stopped unfinished.", "properties": {"electron barrier": {"bar": "missed, with an error in a change of substrate of 0.63 eV, against a bar of 0.40 and 1.31 for predicting no change", "least_change_taken_as_resolved": "0.65 eV"}, "hole barrier": {"bar": "missed, with an error in a change of substrate of 0.80 eV, against a bar of 0.40 and 1.71 for predicting no change", "least_change_taken_as_resolved": "0.8 eV"}}, "failed": {"a barrier's change between two metals on one substrate": "an error of 0.44 eV, against a bar of 0.40 and 0.38 for predicting no change", "work of separation": "an error in a change of 1.04 J/m², against a bar of 0.45 and 0.54 for predicting no change"}}, "known_limit": "Against measurements of liquid metals on crystals with a gap, this method's works of separation did worse than predicting no change. They are those of ideal, clean faces, and can be many times the measured ones, above all on diamond, SiC and nitrides. Our DFT code often warns that a k-mesh, which is shifted off Γ, lacks the crystal's symmetry. For 107 bulk crystals with that warning, the HSE06 gaps were within 0.1 eV of VASP's. Its effect on the slabs is untested.", "no_result": "In the learned potential PET-MAD the two crystals' atoms mix at once, so the search found no abrupt interface.", "run_times": ["r²SCAN+rVV10 potentials and edges of a bulk crystal in our DFT code (8 atoms): 14 s on 16 vCPUs (Intel Xeon).", "HSE06 band edges of a bulk crystal in our DFT code (8 atoms): 21 s on 16 vCPUs (Intel Xeon)."]}